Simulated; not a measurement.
{"formula": "AgS2O7", "space_group": "P-1", "property": "phonon spectrum", "method": {"name": "harmonic phonons by finite displacements in r²SCAN", "program": "The DFT code for the forces and phonopy 4.13 for the dynamical matrices, with our own scripts for the force constants, their interpolation and the sums", "known_error": "In our tests of r²SCAN on magnetic insulators, mostly with a U, the highest optical frequency at Γ, without any longitudinal shift, was typically 1% from the measured one and at worst 35% (17 crystals), and the entropy, which lacks the spins' part, up to 22% too low (4). Those tests had phonopy's usual interpolation, and not this one, which hasn't been tested against measurement. It's least sure for the softest sound waves, which it can make too stiff or too soft, and so for the displacements, above all in layers, chains or molecules."}, "notes": ["The force constants are from frozen waves at 12 distinct wavevectors, on a superlattice that is at least 13 Å across. 2 further waves were calculated apart, and the interpolation doesn't use them.", "The LO–TO splitting is from Born charges and ε∞ found by perturbation theory with PBEsol+U, on the crystal as relaxed in PBEsol+U, with a U of 5 eV on Ag, so the longitudinal modes and the highest frequency are less sure than the rest.", "The sums over the modes are given whether or not the crystal survives to each temperature, and leave out anharmonicity, thermal expansion and the spins' part.", "The forces are those of its calculated ferrimagnetic order at 0 K.", "An instability between the calculated wavevectors could be missed, as could a weak one to a uniform strain.", "The Debye temperature is that of a Debye spectrum with the same mean frequency, and can lie far from the usual one, which rests on the sound waves.", "Wavevectors q are in the reciprocal axes of the conventional cell.", "The remaining notes are on the crystal's structure and ground state.", "r²SCAN can choose the wrong magnetic order, or give one to a crystal that really has none."], "caution": "The crystal's structure or ground state is in some doubt; see the notes after the results.", "structure": {"cell": {"a": 5.218, "b": 6.884, "c": 8.715, "alpha": 90.74, "beta": 94.06, "gamma": 102.46}, "sites": [["Ag", "1a", 0, 0, 0], ["Ag", "1h", 0.5, 0.5, 0.5], ["S", "2i", 0.0433, 0.6344, 0.2548], ["S", "2i", 0.3224, 0.7462, 0.7933], ["O", "2i", 0.086, 0.2981, 0.6223], ["O", "2i", 0.1303, 0.8726, 0.8017], ["O", "2i", 0.1375, 0.779, 0.1398], ["O", "2i", 0.1796, 0.5267, 0.8507], ["O", "2i", 0.2483, 0.5256, 0.2978], ["O", "2i", 0.3626, 0.7233, 0.6301], ["O", "2i", 0.451, 0.2048, 0.1009]], "relaxed_in": "r²SCAN", "starting_structure": "a guess, made by putting other elements into another crystal's structure, and relaxing or resizing it with learned potentials"}, "values": {"has_imaginary_modes": false, "highest_frequency_cm-1": 1340, "optical_frequencies_at_gamma_cm-1": [55, 68, 70, 78, 85, 90, 93, 110, 111, 112, 116, 132, 146, 152, 156, 173, 181, 198, 241, 260, 307, 311, 325, 325, 340, 343, 361, 431, 435, 497, 499, 503, 509, 535, 542, 547, 560, 582, 587, 624, 624, 715, 715, 730, 734, 1021, 1028, 1082, 1090, 1100, 1102, 1145, 1148, 1299, 1305, 1315, 1336], "frequencies_at_zone_boundary_cm-1": {"q = (0, 1/2, 1/2)": [27, 38, 48, 65, 67, 75, 83, 88, 92, 100, 106, 108, 117, 118, 123, 142, 149, 163, 178, 179, 209, 237, 259, 307, 310, 320, 322, 341, 347, 365, 429, 436, 498, 500, 526, 526, 539, 541, 549, 561, 581, 591, 622, 623, 718, 726, 735, 739, 1023, 1029, 1079, 1091, 1103, 1120, 1146, 1183, 1305, 1308, 1317, 1328], "q = (0, 0, 1/2)": [29, 38, 50, 51, 67, 71, 80, 82, 87, 91, 101, 109, 113, 124, 130, 135, 153, 160, 169, 174, 226, 229, 296, 302, 313, 315, 327, 332, 345, 356, 432, 434, 496, 499, 505, 507, 537, 541, 553, 555, 584, 587, 624, 625, 715, 717, 730, 735, 1024, 1026, 1080, 1090, 1109, 1109, 1161, 1161, 1301, 1304, 1327, 1335], "q = (1/2, 0, 1/2)": [33, 41, 62, 65, 78, 82, 84, 85, 93, 102, 105, 109, 114, 126, 131, 141, 153, 162, 175, 188, 201, 239, 261, 305, 311, 318, 322, 340, 341, 364, 428, 432, 496, 503, 519, 521, 537, 544, 555, 560, 585, 591, 620, 622, 714, 724, 727, 737, 1026, 1028, 1081, 1085, 1106, 1122, 1146, 1165, 1308, 1310, 1329, 1329], "q = (0, 1/2, 0)": [38, 38, 46, 66, 70, 83, 85, 89, 92, 96, 102, 110, 111, 117, 125, 136, 159, 163, 163, 175, 219, 226, 295, 298, 313, 317, 323, 326, 350, 360, 430, 435, 498, 499, 517, 537, 539, 540, 555, 557, 585, 588, 621, 623, 717, 722, 734, 749, 1024, 1028, 1080, 1089, 1107, 1112, 1161, 1163, 1303, 1303, 1321, 1326], "q = (1/2, 1/2, 0)": [38, 45, 57, 63, 66, 83, 86, 92, 92, 93, 99, 108, 112, 114, 135, 137, 152, 165, 179, 180, 204, 237, 261, 309, 309, 321, 329, 336, 340, 360, 428, 434, 497, 501, 509, 527, 537, 542, 560, 562, 585, 592, 624, 626, 719, 722, 731, 749, 1028, 1037, 1080, 1086, 1103, 1107, 1146, 1153, 1306, 1317, 1328, 1340], "q = (1/2, 1/2, 1/2)": [48, 54, 61, 66, 74, 84, 87, 90, 92, 94, 98, 101, 113, 114, 134, 138, 150, 150, 174, 180, 215, 229, 299, 299, 313, 316, 326, 328, 343, 354, 427, 434, 498, 502, 511, 515, 539, 539, 554, 560, 589, 589, 624, 626, 715, 725, 729, 736, 1027, 1028, 1083, 1084, 1108, 1112, 1158, 1158, 1306, 1312, 1327, 1328], "q = (1/2, 0, 0)": [53, 58, 60, 64, 79, 83, 84, 90, 91, 96, 102, 113, 120, 124, 129, 142, 145, 152, 165, 179, 220, 230, 297, 298, 312, 317, 320, 322, 347, 361, 428, 432, 498, 501, 513, 529, 539, 541, 554, 561, 586, 590, 620, 622, 715, 720, 729, 738, 1026, 1028, 1081, 1085, 1111, 1114, 1154, 1158, 1309, 1311, 1325, 1329]}, "dispersion_cm-1": {"(ζ, 0, 0)": {"ζ = 0": [0, 0, 0, 55, 68, 70, 78, 86, 90, 94, 110, 111, 112, 124, 132, 146, 152, 159, 176, 181, 198, 243, 260, 307, 311, 325, 327, 340, 345, 361, 431, 435, 497, 501, 503, 525, 535, 543, 547, 563, 582, 588, 624, 625, 715, 717, 734, 739, 1021, 1029, 1083, 1090, 1100, 1119, 1148, 1161, 1304, 1305, 1321, 1336], "ζ = 1/4": [29, 37, 54, 62, 70, 74, 79, 91, 92, 98, 102, 110, 121, 125, 126, 145, 152, 158, 163, 179, 210, 238, 273, 306, 309, 321, 324, 336, 347, 359, 430, 433, 498, 500, 508, 529, 537, 542, 550, 561, 585, 589, 622, 623, 716, 718, 732, 740, 1024, 1029, 1081, 1088, 1104, 1119, 1151, 1159, 1307, 1308, 1326, 1332], "ζ = 1/2": [53, 58, 60, 64, 79, 83, 84, 90, 91, 96, 102, 113, 120, 124, 129, 142, 145, 152, 165, 179, 220, 230, 297, 298, 312, 317, 320, 322, 347, 361, 428, 432, 498, 501, 513, 529, 539, 541, 554, 561, 586, 590, 620, 622, 715, 720, 729, 738, 1026, 1028, 1081, 1085, 1111, 1114, 1154, 1158, 1309, 1311, 1325, 1329]}, "(0, ζ, 0)": {"ζ = 0": [0, 0, 0, 55, 69, 70, 78, 86, 90, 94, 111, 112, 113, 116, 137, 146, 152, 156, 173, 181, 202, 242, 260, 307, 313, 325, 325, 340, 344, 364, 431, 435, 497, 500, 503, 531, 535, 543, 547, 562, 582, 587, 624, 624, 715, 719, 734, 743, 1021, 1029, 1082, 1090, 1100, 1117, 1148, 1171, 1300, 1305, 1316, 1336], "ζ = 1/4*": [18, 29, 41, 59, 69, 74, 80, 86, 93, 98, 108, 111, 112, 116, 130, 140, 156, 159, 168, 178, 209, 236, 274, 307, 312, 320, 324, 336, 345, 362, 431, 434, 498, 499, 510, 535, 537, 541, 550, 560, 584, 587, 622, 624, 717, 720, 734, 746, 1023, 1029, 1081, 1089, 1103, 1115, 1153, 1168, 1301, 1304, 1318, 1332], "ζ = 1/2": [38, 38, 46, 66, 70, 83, 85, 89, 92, 96, 102, 110, 111, 117, 125, 136, 159, 163, 163, 175, 219, 226, 295, 298, 313, 317, 323, 326, 350, 360, 430, 435, 498, 499, 517, 537, 539, 540, 555, 557, 585, 588, 621, 623, 717, 722, 734, 749, 1024, 1028, 1080, 1089, 1107, 1112, 1161, 1163, 1303, 1303, 1321, 1326]}, "(0, 0, ζ)": {"ζ = 0": [0, 0, 0, 55, 68, 70, 78, 88, 90, 94, 110, 111, 112, 120, 134, 146, 152, 158, 174, 181, 199, 243, 260, 307, 311, 325, 325, 340, 347, 361, 431, 435, 497, 499, 503, 509, 535, 542, 547, 561, 582, 588, 624, 625, 715, 715, 731, 734, 1021, 1028, 1082, 1090, 1100, 1116, 1148, 1172, 1302, 1305, 1321, 1336], "ζ = 1/4*": [16, 27, 37, 53, 60, 74, 82, 85, 91, 94, 99, 112, 116, 121, 129, 146, 149, 159, 171, 177, 211, 239, 274, 307, 311, 323, 326, 338, 343, 359, 432, 434, 496, 499, 504, 508, 536, 542, 549, 559, 583, 587, 624, 625, 715, 716, 730, 734, 1022, 1027, 1081, 1090, 1103, 1114, 1152, 1169, 1301, 1304, 1324, 1335], "ζ = 1/2": [29, 38, 50, 51, 67, 71, 80, 82, 87, 91, 101, 109, 113, 124, 130, 135, 153, 160, 169, 174, 226, 229, 296, 302, 313, 315, 327, 332, 345, 356, 432, 434, 496, 499, 505, 507, 537, 541, 553, 555, 584, 587, 624, 625, 715, 717, 730, 735, 1024, 1026, 1080, 1090, 1109, 1109, 1161, 1161, 1301, 1304, 1327, 1335]}}, "density_of_states": {"bin_width_cm-1": 100, "percent_of_modes": [17, 17, 5, 12, 6, 14, 3, 7, 0, 0, 7, 7, 0, 7]}, "mean_frequency_cm-1": 492, "mean_frequency_by_element_cm-1": {"Ag": 133, "S": 644, "O": 501}, "debye_temperature_of_the_mean_frequency_K": 945, "widest_gap_cm-1": 234, "branch_groups": [{"branches": 22, "range_cm-1": [0, 246], "kinetic_energy_percent": {"O": 61, "Ag": 25, "S": 14}}, {"branches": 8, "range_cm-1": [259, 366], "kinetic_energy_percent": {"O": 83, "S": 12}}, {"branches": 2, "range_cm-1": [427, 436], "kinetic_energy_percent": {"O": 97}}, {"branches": 10, "range_cm-1": [496, 592], "kinetic_energy_percent": {"O": 75, "S": 24}}, {"branches": 2, "range_cm-1": [620, 626], "kinetic_energy_percent": {"O": 69, "S": 31}}, {"branches": 4, "range_cm-1": [713, 787], "kinetic_energy_percent": {"O": 75, "S": 25}}, {"branches": 2, "range_cm-1": [1021, 1037], "kinetic_energy_percent": {"O": 95}}, {"branches": 6, "range_cm-1": [1079, 1199], "kinetic_energy_percent": {"O": 65, "S": 35}}, {"branches": 4, "range_cm-1": [1299, 1340], "kinetic_energy_percent": {"O": 57, "S": 43}}], "zero_point_energy_meV_per_atom": 91.6, "vibrational_free_energy_meV_per_atom": {"50 K": 91, "100 K": 89, "200 K": 78, "298 K": 60, "600 K": -25, "1000 K": -188}, "vibrational_entropy_J_per_K_mol_atoms": {"50 K": 2.7, "100 K": 7.0, "200 K": 14.2, "298 K": 20.0, "600 K": 33.3, "1000 K": 44.8}, "isochoric_heat_capacity_J_per_K_mol_atoms": {"50 K": 4.4, "100 K": 8.1, "200 K": 13.0, "298 K": 16.3, "600 K": 21.3, "1000 K": 23.4}, "isochoric_specific_heat_at_298_K_J_per_g_K": 0.573, "mean_on_site_force_constant_N_per_m": {"Ag": 169, "S": 1153, "O": 369}, "rms_displacement_along_one_axis_at_298_K_Å": {"Ag": 0.122, "S": 0.125, "O": 0.155}, "rms_displacement_along_one_axis_at_0_K_Å": {"Ag": 0.043, "S": 0.049, "O": 0.07}, "rms_displacement_by_axis_at_298_K_Å": {"Ag": {"a": 0.12, "b": 0.125, "c": 0.113}, "S": {"a": 0.126, "b": 0.125, "c": 0.122}, "O": {"a": 0.159, "b": 0.155, "c": 0.149}}}, "ground_state": {"method": "r²SCAN", "program": "dft", "energy_above_hull_meV_per_atom": 0, "magnetic_order": "ferrimagnetic", "kind_of_order_is_decided_in_this_method": false}, "notes_on_the_results": {"notes": ["For the interpolation, each force constant, apart from the dipoles' part, which is summed by Ewald's method, is shared among its pair's periodic images, with weights that fall as the seventh power of their distance, and the shares are then adjusted to meet Born and Huang's conditions of rotational invariance and zero stress. That leaves the modes at the superlattice's own wavevectors as they were calculated.", "Calculated apart, the lowest mode is 22 cm⁻¹ at q = (−1/6, 1/6, 1/6), where the interpolation gives 22, and 12 cm⁻¹ at q = (0, 1/8, −1/8), where the interpolation gives 12.", "The optical frequencies at Γ are without the shift of the longitudinal modes, which takes none above the highest.", "The zone's boundary is listed only where a wave doubles the cell. The softest mode there has 51% of its kinetic energy on Ag, 35% on O and 14% on S. Ag moves furthest.", "The dispersion's lines are in the reciprocal axes of the conventional cell, and run from Γ up to the wave that doubles the primitive cell. A point with * is interpolated, which is least sure for the lowest branches, and can make a real mode imaginary, or an imaginary one real. At ζ = 0 the longitudinal modes have their shift for that direction.", "The remaining notes are on the crystal's structure and ground state.", "Its opposed Ag moments are equal, as in an antiferromagnet, and it counts as ferrimagnetic only because no symmetry relates their sites.", "Without a U, the gap in r²SCAN of a compound with moments on an open d shell can be several times too narrow."]}, "run_times": {"this_property": ["r²SCAN single point, 440 runs (spin-polarised): from 19 s (20 atoms, 192 k-points) to 13 min (120 atoms, 36 k-points) on 16 vCPUs, summing to 28 h.", "r²SCAN single point, 30 runs (160 atoms, 32 k-points, spin-polarised): 3.6 to 14 min each on 32 vCPUs, summing to 4.8 h.", "PBEsol+U single point, 4 runs (20 atoms, spin-polarised): from 8 s (18 k-points, light settings) to 20 s (32 k-points) on 4 vCPUs (AMD EPYC), summing to 57 s.", "PBEsol+U single point, 2 runs (20 atoms, spin-polarised): 18 s (140 k-points) and 19 s (144 k-points) on 16 vCPUs (AMD EPYC).", "PBEsol+U search for the lowest filling of the orbitals, 2 runs (20 atoms, 12 k-points, spin-polarised, light settings): 9 to 11 s each on 4 vCPUs (AMD EPYC).", "PBEsol+U relaxation (20 atoms, 72 k-points, spin-polarised, 10 steps): 41 s on 16 vCPUs (AMD EPYC).", "PBEsol+U single point with band energies, 3 runs (20 atoms, 140 k-points, spin-polarised): from 21 s (bands at 15 k-points) to 38 s (bands at 218 k-points) on 16 vCPUs (AMD EPYC), summing to 82 s.", "PBEsol+U DFPT permittivity and Born charges with their ground state (20 atoms, 140 k-points, further k-points of its own for the field's response, spin-polarised): 6.8 min on 16 vCPUs (AMD EPYC).", "phonopy, phonon spectrum and thermal properties from given force constants (20 atoms): 8 s on 4 vCPUs (AMD EPYC).", "phonopy, phonon spectrum and thermal properties from given force constants (20 atoms): 4.2 min on 1 vCPU (Intel Xeon).", "phonopy, phonon density of states from given force constants (20 atoms): 86 s on 1 vCPU (Intel Xeon).", "phonopy, phonon dispersion from given force constants (20 atoms): 2 s on 1 vCPU (Intel Xeon).", "Together these used 600 vCPU-hours."]}}